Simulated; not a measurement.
{"formula": "MgCu4Sb2", "space_group": "P4_2/mnm", "property": "orbital make-up of the electronic states", "method": {"name": "r²SCAN, with Löwdin's projections of the states", "program": "our DFT code", "known_error": "In our tests on 61 crystals, our DFT code and VASP agreed within 0.05 eV on a centre and 1 point on a share nine times in ten, but another choice of orbitals often changes a share by 10 to 60% of itself, and typically moves a centre by 0.1 eV, or by 0.3 for an early metal's d and 0.7 for a metal's p."}, "notes": ["Our DFT code projects the states on free atoms' orbitals, made orthogonal by Löwdin's method, and our own script averages over energy, so counts and shares are approximate.", "A shell's centre is the mean energy of the middle 80% of its filled states, over all its element's atoms, and its marks are the means around their 10% and 90% points. Its count includes its share of the bonds, so a formally empty shell has one too.", "Energies are from the Fermi level, and states are counted down to −12 eV, or −17 for Sb 5s and Sb 5p. A shell may have gaps between its marks, so its centre is a mean and needn't be a level. Weight in a distant band can pull a mark far out, and the centre too.", "Densities of states are of both spins, and are converged to about 5%, except beside narrow peaks and in dips. Those at the Fermi level are averaged over about 0.1 eV, so beside a steep edge they take in its tail.", "The rest of the states lies in shells that aren't named, such as most elements' outer s, or in no orbital, as between the atoms. Most metals' empty p shells aren't projected on, so their neighbours' counts and shares take in part of that weight.", "These states are calculated without spin–orbit coupling, which would split Sb 5p."], "caution": "The crystal's structure or ground state is in some doubt; see the notes after the results.", "values": {"filled_shells": {"Cu 3d": {"electrons_per_atom": 9.8, "centre_eV": -3.5, "lower_mark_eV": -4.7, "upper_mark_eV": -2.4}, "Sb 5s": {"electrons_per_atom": 1.7, "centre_eV": -10.14, "lower_mark_eV": -11.5, "upper_mark_eV": -3.8}, "Sb 5p": {"electrons_per_atom": 4.3, "centre_eV": -3.76, "lower_mark_eV": -6.5, "upper_mark_eV": -0.9}}, "states_at_the_fermi_level_per_eV_per_atom": 0.21, "mean_states_per_eV_per_atom_in_ranges_from_the_fermi_level": {"−1.5 to 0 eV": 0.33, "−0.3 to 0 eV": 0.21, "0 to 0.3 eV": 0.2, "0 to 1.5 eV": 0.24}, "shares_at_the_fermi_level_percent": {"Sb 5p": 43, "Cu 3d": 22, "Sb 5s": 5, "the rest": 29}, "states_at_the_fermi_level_per_eV_per_atom_of_its_element": {"Cu 3d": 0.081, "Sb 5s": 0.039, "Sb 5p": 0.32}}, "structure": {"cell": {"a": 7.602, "c": 4.247}, "sites": [["Mg", "2a", 0, 0, 0], ["Cu", "8i", 0.0587, 0.6483, 0], ["Sb", "4f", 0.2865, 0.2865, 0]], "relaxed_in": "r²SCAN", "starting_structure": "a guess, made by putting other elements into a known structure and scaling its cell"}, "ground_state": {"method": "r²SCAN", "program": "our DFT code", "energy_above_hull_meV_per_atom": 121, "magnetic_order": "none"}, "notes_on_the_results": {"notes": ["Within 1.5 eV of the Fermi level the density of states, per eV and atom and averaged over about 0.1 eV, is highest (0.51) at −1.05 eV. Within 1.5 eV of the Fermi level it is lowest (0.16) at +0.75 eV.", "The remaining notes are on the crystal's structure and ground state.", "The crystal's relaxation moved far from the starting structure."]}, "run_times": {"this_property": ["Our DFT code, r²SCAN single point with density of states (14 atoms, 225 k-points, 1,296-point k-mesh for the density of states): 18 s on 16 vCPUs (AMD EPYC)."]}}